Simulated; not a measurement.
{"material": "Pa-3 SrN₂O₆(100) on Pnma MoO₃(100)", "family": "junctions of semiconductors and insulators", "design": {"substrate": "MoO3", "film": "SrN2O6", "fit": 1}, "method": "One abrupt interface between two stoichiometric slabs in vacuum, at 0 K, with the film strained to the substrate. Indices are on the axes of each space group's standard setting. Each crystal was relaxed beforehand in r²SCAN+rVV10 in VASP. The learned potential PET-MAD ranked its faces and endings, and with D3 chose the arrangement, and but for magnetic metals and some other magnets set the film's thinning and inner displacements and each slab's far face, which DFT holds as they are. r²SCAN+rVV10 in our DFT code (PAW, 480 eV, dipole correction) relaxed up to 6 Å on each side of the interface, and the same atoms of each slab alone, for up to three pairs of endings. The values are those of the pair with the highest work of separation less the cost of its two cuts, which is the potential's less what the bare slabs gain in DFT. Band edges are those of the unstrained bulk crystals in HSE06, plus any spin–orbit shift from r²SCAN in VASP, lined up by the atoms' potentials in each slab's middle, and followed to the interface along any field there.", "check_against_measurements": {"summary": "The valence offsets were compared with published measurements on 103 pairs, whatever face was measured, and the conduction offsets on 40, many of them derived from measured gaps. They were 0.91 and 0.93 eV off (root mean square). Half of the valence offsets were within 0.38 eV, but 19 missed by over 1 eV, and the worst by 3.9 eV. Sorted afterwards, those with a face that is said to be made neutral by a partly filled plane, or with a warning of a field, did no better than predicting no change, and those with a gap of over 6 eV were about 1.2 eV off. The work and the dipole are unchecked. About a fifth of the library was added after this comparison: most of its magnets, ordered alloys and semimetals, every crystal of over 24 atoms, and those with Pr, Nd or a noble gas.", "properties": {"valence offset": {"bar": "missed, with a mean error in a change of 0.92 eV, against a bar of 0.35 and 1.76 for predicting no change", "least_change_taken_as_resolved": "0.95 eV"}, "conduction offset": {"bar": "missed, with a mean error in a change of 0.70 eV, against a bar of 0.35 and 1.42 for predicting no change", "least_change_taken_as_resolved": "0.95 eV"}}}, "warnings": ["Only those faces of SrN₂O₆ that have small cells were tried, so it may have one of lower energy.", "Nothing tests how far the two crystals would react in time, or whether this interface could be grown. Other faces, endings or oxygen contents can give very different values."], "caution": "Some of these results are doubtful; see the notes after them.", "substrate": {"formula": "MoO3", "space_group": "Pnma", "lattice_lengths_A": [13.616, 3.687, 3.901], "face": "(100)", "cells_in_the_ending": 1, "outer_planes_before_relaxing": "O, MoO at 1.8 Å, O at 2.2 Å", "on_the_relaxed_bare_face": "each element's outermost atom lies at a depth of 0.0 Å for O and 1.7 Å for Mo", "hse06_gap_eV": 3.2, "r2scan_rvv10_gap_without_spin_orbit_coupling_eV": 2.25, "spin_orbit_coupling_included": true, "bare_ionisation_energy_eV": 9.52, "bare_electron_affinity_eV": 6.31}, "film": {"formula": "SrN2O6", "space_group": "Pa-3", "lattice_lengths_A": [7.684, 7.684, 7.684], "face": "(100)", "cells_in_the_ending": 1, "outer_planes_before_relaxing": "O₄, N₂ at 0.5 Å, Sr₂O₂ at 1.7 Å, O₂ at 1.9 Å", "on_the_relaxed_bare_face": "each element's outermost atom lies at a depth of 0.0 Å for O, 0.6 Å for N and 1.9 Å for Sr", "note": "The lattice lengths are the unstrained crystal's, and the bare levels the strained film's.", "hse06_gap_eV": 5.78, "r2scan_rvv10_gap_without_spin_orbit_coupling_eV": 4.31, "spin_orbit_coupling_included": true, "bare_ionisation_energy_eV": 9.75, "bare_electron_affinity_eV": 3.97}, "fit": "1 cell of SrN₂O₆(100) on 4 of MoO₃(100), with [001] along [010], in 57.5 Å² and 186 atoms; the film is strained by +1.6% and −4.0% in the plane and +3.0% along its normal", "values": {"valence_offset_eV": 0.42, "conduction_offset_eV": 2.99, "work_of_separation_J_per_m2": 0.21, "shortest_distance_across_A": 2.57, "interface_dipole_eV": 0.65, "alignment": "staggered (type II), with the lower conduction edge in MoO₃ and the higher valence edge in SrN₂O₆"}, "standard_errors": {}, "definitions": {"valence_offset_eV": "The film's valence edge less the substrate's.", "conduction_offset_eV": "The film's conduction edge less the substrate's.", "work_of_separation_J_per_m2": "The energy to part the interface into two relaxed slabs, with the film still strained.", "shortest_distance_across_A": "The shortest distance between an atom of the substrate and one of the film.", "interface_dipole_eV": "How far joining raises the film's levels against the substrate's, from where a common vacuum level puts them."}, "search": ["the learned potential PET-MAD, with D3's dispersion, relaxed 32 placings, and has a work of separation of 0.19 J/m² for this one", "MoO₃ ends, before relaxing and in one cell of its face, in O, MoO at 1.8 Å, O at 2.2 Å", "SrN₂O₆ ends, before relaxing and in one cell of its face, in O₄, N₂ at 0.5 Å, Sr₂O₂ at 1.7 Å, O₂ at 1.9 Å"], "other_endings": [], "bonding": "shortest distance across 2.57 Å (O–O, the film's atom first); contacts within 1.17 times their covalent radii and 0.7 Å of both atoms' shortest: Sr–O 1.7 per nm² at 2.96 Å", "structure": {"cell_A": [[7.374, 0.0, 0.0], [0.0, 7.803, 0.0], [0.0, 0.0, 53.76]], "symbols": "O Mo O O O O Mo O O Mo O O O O Mo O O Mo O O O O Mo O O Mo O O O O Mo O O Mo O O O O Mo O O Mo O O O O Mo O O Mo O O O O Mo O O Mo O O O O Mo O O Mo O O O O Mo O O Mo O O O O Mo O O Mo O O O O Mo O O Mo O O O O Mo O O O O O N N O O Sr Sr O O N N O O O O O O O O N N O O Sr Sr O O N N O O O O O O O O N N O O Sr Sr O O N N O O O O O O O O N N O O Sr Sr O O N N O O O O O O O O N N O O Sr Sr O O N N O O O O", "substrate_atoms": 96, "positions_from_the_learned_potential_A": [[0.92, 0.11, 6.55], [0.92, 0.28, 8.2], [0.92, 2.02, 8.42], [2.76, 7.79, 8.75], [0.92, 3.9, 10.58], [2.76, 1.88, 10.88], [2.76, 3.61, 11.11], [2.77, 3.77, 12.77], [0.92, 1.82, 13.37], [0.92, 1.65, 15.04], [0.92, 3.82, 15.26], [2.77, 1.95, 15.57], [0.92, 1.95, 17.39], [2.77, 0.08, 17.69], [2.77, 2.25, 17.92], [2.77, 2.08, 19.58], [0.92, 0.13, 20.18], [0.92, 0.27, 21.84], [0.92, 1.99, 22.1], [2.76, 7.79, 22.38], [0.91, 3.85, 24.3], [2.77, 1.86, 24.76], [2.75, 3.6, 24.86], [2.65, 3.93, 26.49], [0.92, 4.01, 6.55], [0.92, 4.18, 8.2], [0.92, 5.92, 8.42], [2.76, 3.89, 8.75], [0.92, 0.0, 10.58], [2.76, 5.78, 10.88], [2.76, 7.51, 11.11], [2.77, 7.67, 12.77], [0.92, 5.72, 13.37], [0.92, 5.55, 15.04], [0.92, 7.72, 15.26], [2.77, 5.85, 15.57], [0.92, 5.85, 17.39], [2.77, 3.98, 17.69], [2.77, 6.15, 17.92], [2.77, 5.99, 19.58], [0.92, 4.04, 20.18], [0.92, 4.18, 21.84], [0.92, 5.91, 22.09], [2.76, 3.86, 22.39], [0.92, 7.8, 24.4], [2.75, 5.76, 24.47], [2.77, 7.45, 24.85], [2.93, 7.42, 26.52], [4.61, 0.11, 6.55], [4.61, 0.28, 8.2], [4.6, 2.02, 8.42], [6.45, 7.79, 8.75], [4.6, 3.9, 10.58], [6.45, 1.88, 10.88], [6.45, 3.61, 11.11], [6.45, 3.77, 12.77], [4.61, 1.82, 13.37], [4.61, 1.65, 15.04], [4.61, 3.82, 15.26], [6.45, 1.95, 15.57], [4.61, 1.95, 17.39], [6.45, 0.08, 17.69], [6.45, 2.25, 17.92], [6.45, 2.08, 19.58], [4.61, 0.13, 20.18], [4.61, 0.28, 21.84], [4.6, 2.01, 22.09], [6.45, 7.8, 22.4], [4.61, 3.88, 24.34], [6.44, 1.87, 24.77], [6.46, 3.61, 24.86], [6.56, 3.94, 26.51], [4.61, 4.01, 6.55], [4.61, 4.18, 8.2], [4.6, 5.92, 8.42], [6.45, 3.89, 8.75], [4.6, 0.0, 10.58], [6.45, 5.78, 10.88], [6.45, 7.51, 11.11], [6.45, 7.67, 12.77], [4.61, 5.72, 13.37], [4.61, 5.55, 15.04], [4.61, 7.72, 15.26], [6.45, 5.85, 15.57], [4.61, 5.85, 17.39], [6.45, 3.98, 17.69], [6.45, 6.15, 17.92], [6.45, 5.99, 19.58], [4.61, 4.04, 20.18], [4.6, 4.17, 21.84], [4.6, 5.89, 22.1], [6.45, 3.86, 22.38], [4.59, 7.79, 24.31], [6.46, 5.77, 24.49], [6.43, 7.47, 24.85], [6.28, 7.47, 26.52], [6.88, 5.53, 47.21], [3.27, 5.76, 47.12], [5.73, 7.37, 46.96], [2.08, 3.97, 46.81], [2.42, 5.11, 46.5], [6.11, 6.26, 46.57], [1.89, 5.66, 45.47], [5.68, 5.84, 45.43], [3.72, 7.6, 45.25], [0.0, 3.83, 45.2], [5.17, 2.17, 45.28], [1.4, 1.42, 45.25], [4.74, 2.59, 44.17], [1.03, 1.0, 44.13], [1.63, 0.03, 43.6], [5.29, 3.57, 43.61], [0.08, 1.54, 43.54], [3.77, 2.03, 43.61], [3.77, 5.93, 43.17], [0.12, 5.46, 42.99], [1.61, 3.89, 43.0], [5.27, 7.48, 42.98], [1.11, 4.92, 42.48], [4.71, 6.45, 42.54], [1.63, 5.38, 41.44], [5.1, 5.95, 41.46], [0.01, 7.64, 41.34], [3.69, 3.74, 41.34], [5.76, 2.11, 41.22], [2.31, 1.51, 41.21], [6.25, 2.48, 40.11], [2.61, 0.96, 40.11], [5.85, 3.55, 39.6], [1.86, 0.09, 39.61], [3.65, 1.28, 39.51], [7.11, 1.8, 39.53], [7.08, 5.67, 39.21], [3.66, 5.17, 39.19], [5.85, 7.46, 39.13], [1.85, 3.97, 39.12], [2.61, 4.84, 38.62], [6.24, 6.38, 38.63], [2.31, 5.4, 37.53], [5.76, 6.0, 37.52], [3.69, 7.63, 37.38], [0.01, 3.73, 37.38], [5.09, 2.04, 37.26], [1.61, 1.46, 37.29], [4.79, 2.61, 36.17], [1.13, 1.08, 36.17], [1.53, 0.02, 35.66], [5.53, 3.48, 35.65], [0.29, 1.76, 35.57], [3.74, 2.31, 35.57], [3.74, 6.19, 35.25], [0.31, 5.68, 35.25], [1.52, 3.93, 35.16], [5.52, 7.39, 35.15], [1.15, 5.0, 34.64], [4.79, 6.51, 34.64], [1.63, 5.38, 33.52], [5.1, 5.95, 33.55], [0.01, 7.64, 33.43], [3.69, 3.74, 33.43], [5.76, 1.95, 33.26], [2.17, 1.53, 33.25], [6.27, 2.49, 32.25], [2.62, 1.03, 32.18], [5.79, 3.56, 31.81], [2.11, 7.78, 31.74], [3.56, 1.57, 31.59], [7.25, 1.98, 31.69], [7.28, 5.97, 31.23], [3.61, 5.36, 31.17], [5.69, 7.43, 31.23], [2.01, 3.92, 31.21], [2.62, 4.84, 30.63], [6.3, 6.5, 30.66], [2.21, 5.26, 29.52], [5.94, 6.1, 29.54], [3.63, 7.59, 29.46], [7.32, 3.75, 29.5], [5.47, 1.73, 29.41], [1.71, 1.79, 29.43], [4.77, 2.4, 28.58], [1.07, 1.16, 28.52], [1.18, 7.73, 28.46], [4.87, 3.63, 28.57], [0.37, 1.81, 27.73], [4.02, 1.78, 27.81]], "relaxed_positions_A": [[0.92, 0.11, 6.55], [0.92, 0.28, 8.2], [0.92, 2.02, 8.42], [2.76, 7.79, 8.75], [0.92, 3.9, 10.58], [2.76, 1.88, 10.88], [2.76, 3.61, 11.11], [2.77, 3.77, 12.77], [0.92, 1.82, 13.37], [0.92, 1.65, 15.04], [0.92, 3.82, 15.26], [2.77, 1.95, 15.57], [0.92, 1.95, 17.39], [2.77, 0.08, 17.69], [2.77, 2.25, 17.92], [2.77, 2.08, 19.58], [0.92, 0.13, 20.18], [0.92, 0.3, 21.84], [0.92, 2.03, 22.06], [2.76, 7.83, 22.38], [0.92, 3.87, 24.12], [2.77, 1.87, 24.68], [2.75, 3.61, 24.73], [2.6, 3.97, 26.35], [0.92, 4.01, 6.55], [0.92, 4.18, 8.2], [0.92, 5.92, 8.42], [2.76, 3.89, 8.75], [0.92, 0.0, 10.58], [2.76, 5.78, 10.88], [2.76, 7.51, 11.11], [2.77, 7.67, 12.77], [0.92, 5.72, 13.37], [0.92, 5.55, 15.04], [0.92, 7.72, 15.26], [2.77, 5.85, 15.57], [0.92, 5.85, 17.39], [2.77, 3.98, 17.69], [2.77, 6.15, 17.92], [2.77, 5.99, 19.58], [0.92, 4.04, 20.18], [0.92, 4.2, 21.84], [0.92, 5.94, 22.06], [2.77, 3.88, 22.36], [0.93, 7.83, 24.32], [2.75, 5.78, 24.35], [2.79, 7.47, 24.73], [3.01, 7.4, 26.39], [4.61, 0.11, 6.55], [4.61, 0.28, 8.2], [4.6, 2.02, 8.42], [6.45, 7.79, 8.75], [4.6, 3.9, 10.58], [6.45, 1.88, 10.88], [6.45, 3.61, 11.11], [6.45, 3.77, 12.77], [4.61, 1.82, 13.37], [4.61, 1.65, 15.04], [4.61, 3.82, 15.26], [6.45, 1.95, 15.57], [4.61, 1.95, 17.39], [6.45, 0.08, 17.69], [6.45, 2.25, 17.92], [6.45, 2.08, 19.58], [4.61, 0.13, 20.18], [4.61, 0.31, 21.84], [4.61, 2.04, 22.06], [6.46, 7.83, 22.37], [4.6, 3.91, 24.24], [6.43, 1.89, 24.66], [6.46, 3.64, 24.71], [6.61, 4.01, 26.34], [4.61, 4.01, 6.55], [4.61, 4.18, 8.2], [4.6, 5.92, 8.42], [6.45, 3.89, 8.75], [4.6, 0.0, 10.58], [6.45, 5.78, 10.88], [6.45, 7.51, 11.11], [6.45, 7.67, 12.77], [4.61, 5.72, 13.37], [4.61, 5.55, 15.04], [4.61, 7.72, 15.26], [6.45, 5.85, 15.57], [4.61, 5.85, 17.39], [6.45, 3.98, 17.69], [6.45, 6.15, 17.92], [6.45, 5.99, 19.58], [4.61, 4.04, 20.18], [4.6, 4.2, 21.84], [4.61, 5.93, 22.05], [6.45, 3.9, 22.38], [4.61, 7.82, 24.15], [6.47, 5.8, 24.38], [6.44, 7.5, 24.75], [6.24, 7.5, 26.41], [6.81, 5.55, 46.99], [3.21, 5.78, 46.9], [5.67, 7.39, 46.74], [2.01, 3.99, 46.59], [2.36, 5.13, 46.28], [6.05, 6.28, 46.35], [1.82, 5.68, 45.25], [5.62, 5.86, 45.21], [3.65, 7.62, 45.03], [-0.06, 3.85, 44.98], [5.1, 2.19, 45.06], [1.34, 1.44, 45.03], [4.67, 2.61, 43.95], [0.97, 1.02, 43.91], [1.57, 0.05, 43.38], [5.23, 3.59, 43.39], [0.02, 1.56, 43.32], [3.71, 2.05, 43.39], [3.71, 5.95, 42.96], [0.05, 5.48, 42.77], [1.54, 3.91, 42.78], [5.21, 7.5, 42.77], [1.05, 4.93, 42.26], [4.65, 6.47, 42.32], [1.56, 5.4, 41.22], [5.03, 5.97, 41.25], [-0.05, 7.66, 41.12], [3.63, 3.76, 41.12], [5.69, 2.13, 41.0], [2.25, 1.53, 40.99], [6.19, 2.5, 39.89], [2.54, 0.98, 39.89], [5.79, 3.57, 39.38], [1.8, 0.11, 39.39], [3.59, 1.3, 39.29], [7.05, 1.82, 39.31], [7.02, 5.69, 38.99], [3.6, 5.19, 38.97], [5.79, 7.48, 38.91], [1.79, 3.99, 38.9], [2.55, 4.86, 38.4], [6.17, 6.4, 38.41], [2.24, 5.42, 37.31], [5.7, 6.02, 37.3], [3.63, 7.65, 37.16], [-0.05, 3.75, 37.17], [5.03, 2.06, 37.04], [1.55, 1.48, 37.07], [4.73, 2.63, 35.95], [1.07, 1.1, 35.95], [1.46, 0.04, 35.44], [5.47, 3.5, 35.44], [0.22, 1.78, 35.35], [3.68, 2.33, 35.35], [3.68, 6.21, 35.03], [0.24, 5.7, 35.03], [1.45, 3.94, 34.94], [5.46, 7.4, 34.93], [1.09, 5.02, 34.42], [4.72, 6.52, 34.42], [1.56, 5.4, 33.3], [5.03, 5.97, 33.33], [-0.05, 7.66, 33.21], [3.63, 3.76, 33.21], [5.71, 1.98, 33.04], [2.12, 1.55, 33.03], [6.21, 2.52, 32.02], [2.56, 1.05, 31.97], [5.71, 3.59, 31.59], [2.04, 7.8, 31.51], [3.51, 1.58, 31.37], [7.2, 2.02, 31.46], [7.21, 5.99, 31.02], [3.56, 5.41, 30.94], [5.63, 7.47, 31.0], [1.98, 3.94, 30.97], [2.57, 4.88, 30.41], [6.24, 6.54, 30.44], [2.14, 5.31, 29.31], [5.87, 6.13, 29.32], [3.56, 7.63, 29.29], [7.25, 3.78, 29.36], [5.4, 1.78, 29.18], [1.65, 1.81, 29.21], [4.73, 2.43, 28.32], [1.04, 1.22, 28.26], [1.17, 7.8, 28.12], [4.85, 3.67, 28.26], [0.33, 1.91, 27.5], [3.97, 1.8, 27.56]], "largest_force_eV_per_A": 0.122}, "notes_on_the_results": {"warnings": ["In the joined cell, through much of the slab of SrN₂O₆, some distances between neighbours have changed by about 0.4 Å beyond any strain, so it may no longer have the structure that is named."]}, "run_times": ["structure search with the learned potential PET-MAD and D3 (186 atoms): 758 s on 16 vCPUs (AMD EPYC).", "r²SCAN+rVV10 potentials and edges of a bulk crystal in our DFT code, 2 runs (16 to 36 atoms): 6 s each on 16 vCPUs (AMD EPYC).", "HSE06 band edges of a bulk crystal in our DFT code (16 atoms): 13 s on 16 vCPUs (Intel Xeon).", "HSE06 band edges of a bulk crystal in our DFT code (36 atoms): 16 s on 60 vCPUs (AMD EPYC).", "r²SCAN+rVV10 relaxation of a slab in our DFT code, 3 runs (90 to 186 atoms): 130 to 729 s each on 16 vCPUs (AMD EPYC, Intel Xeon).", "r²SCAN+rVV10 single point of a slab in our DFT code, 3 runs (90 to 186 atoms): 52 to 310 s each on 16 vCPUs (AMD EPYC)."]}